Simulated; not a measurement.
{"subject": "a clean grain boundary", "material": "MoSi2 (C11b)", "boundary": "(211) twin boundary", "method": "Plane-wave PAW DFT in our DFT code, at 0 K, without vibrations or spin–orbit coupling. The cell is a periodic bicrystal of 54 atoms, with two equivalent boundaries about 13 Å apart. r²SCAN relaxed its atoms (to 0.01 eV/Å, from a shaken start in place of the program's test for saddles) and its third vector, with the other two held at r²SCAN's bulk lattice. The boundary's energy is the bicrystal's excess over the perfect crystal, on the same k-points in the plane. The work of separation is the energy to part one boundary into two faces in the same repeat, so it has no plastic work and no larger reconstruction. The faces are as the cut leaves them, and may keep part of the boundary. r²SCAN relaxed the faces on a coarser mesh, and their energy is on the bicrystal's. The values in PBEsol and RPBE are single points on r²SCAN's structures, scaled evenly to each method's own bulk volume. The bicrystal's mesh has 118 k-points, a Gaussian smearing of 0.15 eV is extrapolated to none, and the smooth cutoff's middle is 450 eV in r²SCAN, 450 eV in PBEsol and 450 eV in RPBE. The search for lower electronic states was on for these energies.", "search": "Potentials only proposed the structures. 886 trials, many with annealing, varied the grains' slide and the boundary's number of atoms, in repeats of up to 3 coincidence cells, at the crystal's own composition. Most ran on the learned potential NEP89, and the learned potential PET-MAD ranked the best. The first two searches, which were independent, ended on the same energy. r²SCAN relaxed 2 candidates, and this is the lowest that ended soundly, or the simplest within 0.003 J/m² plus 0.7% of it. The cut is the weakest that the potential found among 33 flat and wavy ones.", "lab_check": "Our energies of conducting compounds' boundaries have no lab check, as we found no usable measurement.", "our_tests": "These are of samples from all our crystals. Of 62 boundaries searched again, about three times as long and from other seeds, 4 fell by 3 to 5% in energy and no other by over 1%. In 30, grains 1.7 times as thick changed the energy by 1.3% on average (at most 6.5%), and the excess volume by 0.03 Å (10% of its mean). Relaxing 13 again, with no symmetry and the program's own tolerances and test for saddles, left 12 within 0.5%, while one grain of the other transformed. On six, VASP's r²SCAN was within 3% of our DFT code's in the work of separation, and in the energy within 4%, or 0.003 J/m² for a twin of 0.02.", "doubts": ["Its work of separation is an upper bound, as a larger repeat or a further search may find a weaker cut."], "geometry": {"relation": "The upper grain is the lower one turned by 180° about the boundary's normal.", "disorientation_deg": 42, "lower_grain's_directions": {"x": "[1-20]", "y": "[21-5]"}, "r²SCAN_lattice_constants_A": [3.202, 3.202, 7.818], "in_series": ["twins by 180° about the boundary's normal"]}, "boundary_energy_J_m2": {"r²SCAN": 1.551, "PBEsol": 1.576, "RPBE": 1.415}, "work_of_separation_J_m2": {"r²SCAN": 3.24, "PBEsol": 3.6, "RPBE": 2.77}, "agreement": "The methods agree on the sign of the boundary's energy, and span 10% of r²SCAN's value. The methods agree on the sign of the work of separation, and span 26% of r²SCAN's value.", "r²SCAN_form": {"about": "A bond joins unlike atoms within 3.28 Å, so any between like atoms go uncounted. An atom is disturbed if its nearest shells, of twelve or more atoms, lie, as a root mean square, over a tenth of the shortest bond from their places in either grain. A hole's radius is the distance from its middle to the nearest nucleus. Counts are for one boundary.", "excess_volume_A3_per_A2": 0.22, "repeat_in_coincidence_cells": 1, "repeat's_area_A2": 28.5, "the_boundary's_plane_is": "a mirror", "disturbed_atoms_per_nm2": 31.6, "net_bonds_missing_per_nm2": 7.0, "bonds_cut_in_separation_per_nm2": 21.1, "shortest_distances_A": {"bicrystal": {"Mo–Mo": 3.13, "Mo–Si": 2.45, "Si–Si": 2.41}, "bulk": {"Mo–Mo": 3.2, "Mo–Si": 2.6, "Si–Si": 2.58}}, "roomiest_hole's_radius_A": {"bicrystal": 2.23, "bulk": 1.73}}, "r²SCAN_sites": {"about": "The 9 most disturbed of the boundary's unlike sites, and then the bulk's.", "columns": ["element", "height_over_the_boundary_A", "in_each_repeat", "bonds", "shortest_bond_A", "mean_bond_A", "voronoi_volume_A3", "bader_charge_e"], "rows": [["Si", 0.0, 1, 4, 2.45, 2.48, 13.2, -0.13], ["Si", 0.0, 1, 6, 2.62, 2.86, 15.3, -0.04], ["Mo", 0.0, 1, 10, 2.45, 2.65, 14.4, 0.23], ["Si", 1.23, 2, 4, 2.47, 2.59, 13.9, -0.14], ["Mo", 1.56, 2, 9, 2.49, 2.59, 14.0, 0.19], ["Si", 1.99, 2, 5, 2.58, 2.61, 13.3, -0.1], ["Si", 2.45, 2, 5, 2.58, 2.63, 13.9, -0.1], ["Mo", 2.94, 2, 10, 2.47, 2.65, 13.7, 0.16], ["Si", 3.42, 2, 5, 2.58, 2.6, 13.2, -0.07], ["Mo", "bulk", null, 10, 2.6, 2.61, 13.3, 0.16], ["Si", "bulk", null, 5, 2.6, 2.61, 13.4, -0.08]]}, "r²SCAN_other_forms": [{"repeat_in_coincidence_cells": 1, "boundary_energy_J_m2": 1.877, "excess_volume_A3_per_A2": 0.24}], "r²SCAN_structure": {"about": "The relaxed bicrystal, in Cartesian Å. One boundary lies at z = 12.90, and the other at about 0.", "cell": [[5.012, -3.974, 0.0], [2.148, 3.974, 0.0], [0.0, 0.0, 25.791]], "atoms": ["Si 2.42 1.41 0.00", "Si 4.62 0.12 0.00", "Mo 2.23 -1.09 0.00", "Si 4.27 -2.28 1.23", "Mo 6.46 -0.89 1.56", "Si 1.44 0.48 1.99", "Si 3.61 1.92 2.45", "Mo 3.57 -0.65 2.94", "Si 5.70 0.74 3.42", "Si 5.74 -1.79 3.85", "Mo 0.72 -0.39 4.33", "Si 2.86 1.02 4.83", "Si 2.87 -1.52 5.25", "Mo 5.01 -0.13 5.75", "Si 5.01 -2.71 6.21", "Si 2.15 2.71 6.68", "Mo 2.15 0.13 7.14", "Si 4.29 1.52 7.64", "Si 4.30 -1.02 8.07", "Mo 6.44 0.39 8.57", "Si 1.42 1.79 9.05", "Si 1.46 -0.74 9.47", "Mo 3.59 0.65 9.95", "Si 3.55 -1.92 10.45", "Si 5.72 -0.48 10.90", "Mo 0.70 0.89 11.33", "Si 2.89 2.28 11.67", "Si 4.74 -1.41 12.90", "Si 2.54 -0.12 12.90", "Mo 4.93 1.09 12.90", "Si 2.89 2.28 14.12", "Mo 0.70 0.89 14.46", "Si 5.72 -0.48 14.89", "Si 3.55 -1.92 15.34", "Mo 3.59 0.65 15.84", "Si 1.46 -0.74 16.32", "Si 1.42 1.79 16.74", "Mo 6.44 0.39 17.22", "Si 4.30 -1.02 17.72", "Si 4.29 1.52 18.15", "Mo 2.15 0.13 18.65", "Si 2.15 2.71 19.11", "Si 5.01 -2.71 19.58", "Mo 5.01 -0.13 20.04", "Si 2.87 -1.52 20.54", "Si 2.86 1.02 20.96", "Mo 0.72 -0.39 21.46", "Si 5.74 -1.79 21.94", "Si 5.70 0.74 22.37", "Mo 3.57 -0.65 22.85", "Si 3.61 1.92 23.35", "Si 1.44 0.48 23.80", "Mo 6.46 -0.89 24.23", "Si 4.27 -2.28 24.56"]}, "run_times": ["search for the boundary's low forms, on the learned potential NEP89 (in LAMMPS) and the learned potential PET-MAD, 2 runs: 454 to 529 s each on 16 vCPUs (AMD EPYC).", "r²SCAN relaxation of the bulk, in our DFT code (3 atoms): 138 s on 16 vCPUs (AMD EPYC).", "r²SCAN relaxation of one form of the boundary, with single points of it and of the perfect crystal, in our DFT code, 2 runs (54 atoms): 93 s each on 16 vCPUs (AMD EPYC).", "choice of the supercell (162 atoms): 1 s on 16 vCPUs (Intel Xeon).", "r²SCAN relaxation of the boundary's supercell, in our DFT code, 2 runs (162 atoms): 31 to 72 s each on 16 vCPUs (AMD EPYC).", "search for the weakest cut, on the learned potential PET-MAD (54 atoms): 38 s on 16 vCPUs (Intel Xeon).", "r²SCAN relaxation and single point of the cleaved cell, in our DFT code (54 atoms): 409 s on 16 vCPUs (AMD EPYC).", "r²SCAN single points of the bicrystal and the perfect crystal, in our DFT code, 2 runs (54 atoms): 146 to 160 s each on 16 vCPUs (AMD EPYC).", "PBEsol relaxation of the bulk, in our DFT code (3 atoms): 99 s on 16 vCPUs (AMD EPYC).", "PBEsol single points of the bicrystal and the perfect crystal, in our DFT code (54 atoms): 81 s on 16 vCPUs (AMD EPYC).", "PBEsol single point of the cleaved cell, in our DFT code (54 atoms): 109 s on 16 vCPUs (AMD EPYC).", "RPBE relaxation of the bulk, in our DFT code (3 atoms): 151 s on 16 vCPUs (AMD EPYC).", "RPBE single points of the bicrystal and the perfect crystal, in our DFT code (54 atoms): 89 s on 16 vCPUs (AMD EPYC).", "RPBE single point of the cleaved cell, in our DFT code (54 atoms): 119 s on 16 vCPUs (AMD EPYC)."]}